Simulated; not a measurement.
{"film": "amorphous In–Ga–Zn oxide (In:Ga:Zn = 1:3:2)", "defect": "an oxygen vacancy", "series": "Oxygen vacancies in amorphous In–Ga–Zn oxide (In:Ga:Zn = 1:3:2), from site to site", "method": "Plane-wave PAW DFT in our DFT code, at the one k-point (¼, ¼, ¼) and at the film's own fixed lattice. r²SCAN found the structures, with the middle of a smooth cutoff at 330 eV in the searches and then at 540 eV. HSE06, DD-PBE0 and HISS are single points at those structures, at 510 eV. DD-PBE0 has 1/ε∞ = 0.294 of exact exchange, by the film's calculated ε∞, and HISS is a double range-separated hybrid. An even number of electrons was relaxed without spin, and then tested for a lower magnetic state in r²SCAN, but in the hybrids only at saddles with a narrow gap. \"HSE06, relaxed\" is no single point, but has each structure converged again in HSE06. At each charge DFT relaxed starting structures about the site, and for a full shell that stayed there a learned potential proposed more. The lowest form at the site was taken, which needn't be the lowest in the cell. Where hops were searched, it then settled, step by step, into any lower minimum that it reaches with its electrons kept, either over less than 0.2 eV or, if that minimum is no hop away, by a way no higher than its lowest hop. Values are for the settled form unless they say otherwise. A vacancy lies at that O site of the perfect film which is left over when all O are matched to those by the least movement, so it can move while trapped electrons stay on some of the same metals. An ionised one often settles at another site, and its main level then includes that move. Annealing, which wasn't done, would let an ionised one find lower sites and the glass close up further about it, and so raise its levels. A hop moves an O or H by over 1.5 Å to another site, or changes what an H is bonded to. It keeps any trapped electrons at every minimum and saddle on its way, and in r²SCAN has a barrier back of at least 0.15 eV. Its barrier is r²SCAN's highest saddle over the start, with no zero-point energy or correction for images. Where it has several, those within 0.1 eV of that one were tested too, and some lower ones, as where its prefactor is large. Its rate adds the waiting time over any of them that lengthens the wait by a quarter or more in some method. An untested one may still be the slowest. A rate is along that one way, and counts no time in any minimum but the start. A hop's end may fall further. A single hop may be undone, so these aren't the activation energies of diffusion. Climbing-image nudged elastic bands (NEBs) ran towards the likeliest neighbouring minima. A saddle was sought at each hump, and any that converged was relaxed down both sides, until saddles, or NEBs with no hump, joined the two ends, or a few rounds had run. The lowest hops found are given, with each sort of end in turn. Rates are from harmonic transition-state theory with quantum modes and no thermal expansion, times Skodje and Truhlar's tunnelling factor for a parabolic barrier. A prefactor is one saddle's rate divided by exp(−barrier/kT), so it includes the zero-point energy, which the barrier leaves out. Every method's rate has r²SCAN's prefactor, in which any other mode within 15 cm⁻¹ of zero counts as 15. The modes are the whole cell's, at the lower cutoff. Structures and charges are r²SCAN's. In, Ga and Zn count as bonded to O within 2.65, 2.35 and 2.5 Å, and to H within 2.45, 2.2 and 2.25. A bond to O is broken or made if it passes that by 0.15 Å on both sides. Coordinates are in Å from the O, the vacant site, the H or the middle of two H.", "film's_making": "The film is modelled by 8 cubic, periodic and stoichiometric cells of 168 atoms, with no surface and no hydrogen of their own. A learned potential cooled each from a melt, at 10 K/ps from 1,900 to 700 K, at no pressure. r²SCAN relaxed the cells to zero pressure, though a cube keeps a shear stress of about 1 GPa, and aged them: it put a vacancy (neutral, and +2) or a proton at each O, or a hydride beside each metal atom, relaxed, undid that and relaxed again, and kept any form that was over 0.04 eV lower with no O–O or metal–metal bond. A wider search can still find lower ones. A sputtered or ALD film isn't made so, and its structure may differ.", "known_errors": "At 34 sites r²SCAN's search was repeated with twice the effort and another seed. Of their 50 lowest barriers, 37 stayed within 0.05 eV. The rest moved by a median of 24%, and three several-fold, mostly as the defect began in another form. At the full cutoff and with opposite finite differences, 12 hops' r²SCAN prefactors moved by 0.08 of a decade (root mean square; 20%), but the harmonic approximation itself wasn't tested. Converged again in cells eight times as large, in r²SCAN at the lower cutoff, 61 barriers moved by 0.10 eV (root mean square; 12% of their mean), and most where the defect rearranges the film widely. Nine more had saddles whose filled level lay over r²SCAN's conduction edge or within 0.3 eV of it, and at least four of those ionised. Even with their electrons kept at the defect, the nine fell by 25% on average (17% in HSE06 at those structures), and two by over 75%. At the same structures, 31 r²SCAN barriers differed in VASP by 0.05 eV (root mean square; 6%). Against the RPA at the same structures, 36 barriers of defects with H were on average 12% lower in r²SCAN, and 7 to 8% in HSE06 and DD-PBE0, while HISS's scattered by 12%. For 24 of bare vacancies, the root mean square difference was 5% in HSE06 and DD-PBE0, 10% in r²SCAN and 14% in HISS. ", "lab_check": "We found no measured barrier or rate that is known to be this defect's, so these values are unchecked. Models of films' anneals and transistors' drift that were built on like calculations have missed their tests against measurements.", "cell": {"atoms": "In12 Ga36 Zn24 O96", "side_Å": 12.92, "film's_density_g/cm³": 5.48}, "site": "cell 4, site 130 (InGaZn), an O that was chosen at random, apart from its cell's others", "charges": [{"charge": "+2", "start": {"vacant_O_site_in_the_perfect_film": {"its_metals_(and_how_many_O_each_has)": "Ga at 1.83 Å (4 O), Zn at 1.90 Å (4 O), In at 2.20 Å (6 O)", "Bader_charge_e": -1.31, "electron's_potential_energy_over_the_mean_at_O_eV": 0.52}}, "search": "12 relaxations at neighbouring places, 28 NEBs and 30 saddles", "hops": [{"hop": "the vacancy moves", "saddles_on_the_way": 3, "at_the_highest": "a rearrangement on the way", "film's_change": {"furthest_move": "O by 3.40 Å", "move_over_0.5_Å": "7 O, 3 Ga and 3 Zn", "bonds_broken": "1 In–O, 6 Ga–O and 4 Zn–O", "bonds_made": "2 In–O, 5 Ga–O and 1 Zn–O"}, "saddle": {"its_unstable_mode_moves_most": "Ga", "moving_O's_metals": "Ga at 1.86 Å (4 O), Ga at 1.91 Å (4 O), Zn at 2.34 Å (5 O)", "atoms_within_3.5_Å_of_the_moving_O_xyz": "O 0.00 0.00 0.00; Ga 0.11 -1.28 1.35; Ga 1.51 0.67 -0.96; Zn -1.53 1.66 -0.61; O 0.49 2.19 -1.37; O 0.18 -2.51 -0.75; Ga -1.22 -1.72 -1.57; O -0.27 -0.14 2.82; O 1.43 -0.55 -2.44; O -1.15 2.60 1.02; O -1.35 -2.42 1.51; In -0.13 1.91 2.62; O 1.50 2.56 1.43; O 1.61 -2.25 1.90; O -1.30 -0.73 -3.08", "imaginary_wavenumber_cm⁻¹": 88}, "end": {"metals_about_the_emptied_site": "InGa2"}, "end_over_the_start_eV": {"r²SCAN": 0.04, "HSE06": 0.06, "DD-PBE0": 0.07, "HISS": 0.05, "HSE06, relaxed": 0.06}, "barrier_eV": {"r²SCAN": 1.03, "HSE06": 1.09, "DD-PBE0": 1.14, "HISS": 1.23, "HSE06, relaxed": 1.09}, "barrier's_range_across_methods": {"eV": 0.2, "percent_of_their_mean": 18}, "zero-point_change_eV": -0.02, "rates": {"100 °C": {"prefactor_THz": 1.7, "log10_of_the_rate_per_second": {"r²SCAN": -1.6, "HSE06": -2.5, "DD-PBE0": -3.1, "HISS": -4.3, "HSE06, relaxed": -2.5}, "range_in_decades": 2.7}, "250 °C": {"prefactor_THz": 1.5, "log10_of_the_rate_per_second": {"r²SCAN": 2.3, "HSE06": 1.7, "DD-PBE0": 1.2, "HISS": 0.4, "HSE06, relaxed": 1.7}, "range_in_decades": 1.9}, "400 °C": {"prefactor_THz": 1.4, "log10_of_the_rate_per_second": {"r²SCAN": 4.5, "HSE06": 4.0, "DD-PBE0": 3.6, "HISS": 3.0, "HSE06, relaxed": 4.0}, "range_in_decades": 1.5}}}, {"hop": "the vacancy moves", "saddles_on_the_way": 2, "film's_change": {"furthest_move": "O by 1.99 Å", "move_over_0.5_Å": "5 O, 3 Ga, 2 Zn and 1 In", "bonds_broken": "1 In–O, 4 Ga–O and 3 Zn–O", "bonds_made": "2 In–O, 2 Ga–O and 1 Zn–O"}, "saddle": {"its_unstable_mode_moves_most": "O", "moving_O's_metals": "Ga at 1.81 Å (4 O), In at 2.02 Å (5 O)", "atoms_within_3.5_Å_of_the_moving_O_xyz": "O 0.00 0.00 0.00; Ga 1.32 -0.62 -1.07; In -0.61 -0.36 1.89; O -1.55 0.64 -2.31; O 2.80 -0.80 0.10; O 1.58 0.71 -2.37; O 0.33 -2.03 -2.14; O 1.60 -0.85 2.49; In -0.10 2.06 -2.37; O -2.69 -0.97 1.62; Ga -0.04 -3.24 -0.73", "imaginary_wavenumber_cm⁻¹": 82}, "end": {"metals_about_the_emptied_site": "InGa2"}, "end_over_the_start_eV": {"r²SCAN": 0.25, "HSE06": 0.24, "DD-PBE0": 0.26, "HISS": 0.25, "HSE06, relaxed": 0.22}, "barrier_eV": {"r²SCAN": 1.07, "HSE06": 1.11, "DD-PBE0": 1.15, "HISS": 1.23, "HSE06, relaxed": 1.1}, "barrier's_range_across_methods": {"eV": 0.15, "percent_of_their_mean": 14}, "zero-point_change_eV": -0.02, "rates": {"100 °C": {"prefactor_THz": 4.3, "log10_of_the_rate_per_second": {"r²SCAN": -1.8, "HSE06": -2.3, "DD-PBE0": -2.8, "HISS": -3.9, "HSE06, relaxed": -2.2}, "range_in_decades": 2.1}, "250 °C": {"prefactor_THz": 4.0, "log10_of_the_rate_per_second": {"r²SCAN": 2.3, "HSE06": 1.9, "DD-PBE0": 1.6, "HISS": 0.8, "HSE06, relaxed": 2.0}, "range_in_decades": 1.5}, "400 °C": {"prefactor_THz": 3.9, "log10_of_the_rate_per_second": {"r²SCAN": 4.6, "HSE06": 4.3, "DD-PBE0": 4.0, "HISS": 3.4, "HSE06, relaxed": 4.4}, "range_in_decades": 1.1}}}, {"hop": "the vacancy moves", "saddles_on_the_way": 2, "film's_change": {"furthest_move": "O by 2.83 Å", "move_over_0.5_Å": "6 O, 3 Ga, 1 Zn and 1 In", "bonds_broken": "1 In–O, 5 Ga–O and 4 Zn–O", "bonds_made": "2 In–O, 3 Ga–O and 1 Zn–O"}, "saddle": {"its_unstable_mode_moves_most": "O", "moving_O's_metals": "Ga at 1.86 Å (5 O), In at 2.14 Å (5 O), Zn at 2.33 Å (5 O)", "atoms_within_3.5_Å_of_the_moving_O_xyz": "O 0.00 0.00 0.00; Ga 1.68 0.72 0.35; In -2.14 0.02 -0.03; Zn 1.02 -1.99 -0.65; Ga 0.09 0.18 -2.34; O 1.71 -0.36 -1.70; O -1.59 -0.46 -2.07; Ga -0.39 -1.81 2.09; O 1.16 1.75 1.87; O -1.99 -1.58 1.28; O 1.01 -2.71 1.23; O 3.01 -0.43 1.00; O 2.35 2.24 -0.37; O -0.18 -0.50 3.41; O 0.00 -2.89 -1.95; O -2.93 1.56 1.10", "imaginary_wavenumber_cm⁻¹": 175}, "end": {"metals_about_the_emptied_site": "InGa2Zn"}, "end_over_the_start_eV": {"r²SCAN": -0.27, "HSE06": -0.35, "DD-PBE0": -0.37, "HISS": -0.51, "HSE06, relaxed": -0.36}, "barrier_eV": {"r²SCAN": 1.39, "HSE06": 1.42, "DD-PBE0": 1.44, "HISS": 1.47, "HSE06, relaxed": 1.43}, "barrier's_range_across_methods": {"eV": 0.07, "percent_of_their_mean": 5}, "zero-point_change_eV": 0.01, "rates": {"100 °C": {"prefactor_THz": 1.1, "log10_of_the_rate_per_second": {"r²SCAN": -6.8, "HSE06": -7.2, "DD-PBE0": -7.4, "HISS": -7.8, "HSE06, relaxed": -7.2}, "range_in_decades": 1.0}, "250 °C": {"prefactor_THz": 1.2, "log10_of_the_rate_per_second": {"r²SCAN": -1.4, "HSE06": -1.6, "DD-PBE0": -1.8, "HISS": -2.1, "HSE06, relaxed": -1.7}, "range_in_decades": 0.7}, "400 °C": {"prefactor_THz": 1.2, "log10_of_the_rate_per_second": {"r²SCAN": 1.6, "HSE06": 1.4, "DD-PBE0": 1.3, "HISS": 1.1, "HSE06, relaxed": 1.4}, "range_in_decades": 0.5}}}]}, {"charge": "0", "start": {"vacant_O_site_in_the_perfect_film": {"its_metals_(and_how_many_O_each_has)": "Ga at 1.83 Å (4 O), Zn at 1.90 Å (4 O), In at 2.20 Å (6 O)", "Bader_charge_e": -1.31, "electron's_potential_energy_over_the_mean_at_O_eV": 0.52}, "trapped_electrons": {"of_the_highest_filled_level": "Ga with 3 O has 23% (and gains 0.76 e), Zn with 3 O has 19% (and gains 0.42 e)", "closest_of_those_metals": "Ga–Zn at 2.52 Å, against 3.27 in the perfect film"}}, "search": "13 relaxations at neighbouring places, 14 NEBs and 14 saddles", "ionising": "It can give electrons to the conduction band. In r²SCAN the lowest such way found has its top 1.29 eV over the start. That is only an upper bound, and has no rate, since the band lies well over its true edge at this k-point. That way is lower than any hop that was found at this charge, so in r²SCAN it would probably ionise first.", "hops": [{"hop": "the vacancy moves", "saddles_on_the_way": 1, "film's_change": {"furthest_move": "O by 1.91 Å", "move_over_0.5_Å": "3 O and 2 Zn", "bonds_broken": "1 Ga–O and 2 Zn–O", "bonds_made": "1 Ga–O"}, "saddle": {"its_unstable_mode_moves_most": "O", "moving_O's_metals": "Zn at 1.96 Å (3 O), In at 2.02 Å (5 O), Ga at 2.19 Å (4 O)", "atoms_within_3.5_Å_of_the_moving_O_xyz": "O 0.00 0.00 0.00; Zn -0.36 0.00 1.93; In -1.12 -0.56 -1.59; Ga 0.35 -2.11 0.45; O 0.61 -2.09 -1.45; Ga 2.13 1.56 -1.15; O 2.67 1.22 0.55; O -1.89 1.30 2.25; O 0.80 1.35 2.84; Ga 2.22 -1.35 -1.97; Zn -0.63 3.14 -0.67; O 2.19 0.36 -2.55; O 0.93 2.80 -1.69", "imaginary_wavenumber_cm⁻¹": 179}, "end": {"trapped_electrons": {"of_the_highest_filled_level": "Zn with 3 O has 20% (and gains 0.44 e), In with 5 O has 19% (and gains 0.58 e)", "closest_of_those_metals": "Zn–In at 2.77 Å, against 3.85 in the perfect film"}, "metals_about_the_emptied_site": "InGaZn2"}, "end_over_the_start_eV": {"r²SCAN": 1.39, "HSE06": 1.43, "DD-PBE0": 1.48, "HISS": 1.57, "HSE06, relaxed": 1.41}, "barrier_eV": {"r²SCAN": 1.69, "HSE06": 1.7, "DD-PBE0": 1.76, "HISS": 1.89, "HSE06, relaxed": 1.7}, "barrier's_range_across_methods": {"eV": 0.2, "percent_of_their_mean": 12}, "zero-point_change_eV": -0.02, "rates": {"100 °C": {"prefactor_THz": 66.0, "log10_of_the_rate_per_second": {"r²SCAN": -8.9, "HSE06": -9.2, "DD-PBE0": -9.9, "HISS": -11.7, "HSE06, relaxed": -9.1}, "range_in_decades": 2.8}, "250 °C": {"prefactor_THz": 66.0, "log10_of_the_rate_per_second": {"r²SCAN": -2.4, "HSE06": -2.6, "DD-PBE0": -3.1, "HISS": -4.4, "HSE06, relaxed": -2.5}, "range_in_decades": 2.0}, "400 °C": {"prefactor_THz": 65.0, "log10_of_the_rate_per_second": {"r²SCAN": 1.2, "HSE06": 1.1, "DD-PBE0": 0.6, "HISS": -0.3, "HSE06, relaxed": 1.1}, "range_in_decades": 1.5}}}]}], "note_on_the_runs": "A run of rough relaxations has up to four, with the time of all and the steps of the longest.", "run_times": ["rough r²SCAN relaxations of a search, in our DFT code, 7 runs (167 atoms): 41 to 469 s each on 8 vCPUs (AMD EPYC).", "rough r²SCAN bands, with their saddles and descents, in our DFT code, 42 runs (167 atoms): 153 to 2,306 s each on 8 vCPUs (AMD EPYC, Intel Xeon).", "r²SCAN saddle search and single point, in our DFT code, 5 runs (167 atoms): 226 to 382 s each on 8 vCPUs (AMD EPYC, Intel Xeon).", "single points in HSE06, DD-PBE0, HISS, with the search for lower states, in our DFT code, 8 runs (167 atoms): 37 to 119 s each on one H200.", "HSE06 saddle search and single point, in our DFT code, 4 runs (167 atoms): 26 to 33 s each on one H200.", "r²SCAN relaxation and single point, in our DFT code, 4 runs (167 atoms): 200 to 261 s each on 8 vCPUs (AMD EPYC, Intel Xeon).", "HSE06 relaxation and single point, in our DFT code, 4 runs (167 atoms): 19 to 25 s each on one H200.", "the whole cell's rough r²SCAN force constants, by finite differences, in our DFT code, 6 runs (167 atoms): 145 to 188 s each on one H200."]}